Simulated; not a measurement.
{"series": "Al clusters on bare RuO₂(110)", "what_changes": "the number of atoms", "about": "These values are gathered from the members' own records, and the series may have further members that aren't given here. A pair of members is compared in the methods that have both. The methods disagree on it if two put it in opposite orders, each by more than any stated margin, and it's otherwise too close to tell if one is within that margin. Signs are counted likewise. A percentage is null where the mean size is within the margin. Agreement between methods doesn't show that they're right.", "quantities": [{"quantity": "heaped less flat, for the whole cluster (positive if flat is lower), in eV", "methods_and_checks": ["Slab DFT in our DFT code, on the lowest flat and heaped clusters that a search with learned potentials and DFT found. Each semilocal method relaxed those, and any hybrid's or VASP's values are single points. A positive binding is a gain. One that breaks or much stretches a bond of the slab counts as reacted, and is used only where no other was found, or where most clusters react. A cluster is heaped if an atom sits on top of others, or stands over 1.2 Å above one and clearly further from the slab, so an upright one counts. Any other is called flat, and can be tilted, puckered or even three-dimensional. Either may be a saddle. This method missed our own marks against measurements. In r²SCAN+rVV10, dimers' binding on metals had a median error of 47% (0.09 eV; always guessing the measured median gives 34%), too strong in 6 of 14, with the right sign in 10 of 11 changes over 0.1 eV. Lone atoms' binding, nearly all on metals, had a median error of 26% (0.53 eV; always guessing the measured median gives 15%), too strong in 21 of 26, with the right sign in 48 of 62 changes over 0.1 eV. Whether the flat cluster of six is the lower gave the observed wetting in 50 of 59 pairs, and wrongly said 'wets' in 9 and 'does not wet' in 0, while guessing that metals alone are wetted gets 50. No nitride, silica or passivated face was among these. The search can miss a form's lowest cluster, and the slab, its mesh or a sheet's cell can be too small. A search of twice the effort from another seed, on 25 random pairs whose surface mostly stays intact, ended over 0.1 eV lower for 8 of 129 structures and as much higher for 1 (by at most 1.2 eV, or 11% of that one's binding against free atoms). It found 6 forms that the first hadn't, and missed 3. With a denser mesh (and a metal one layer thicker) or a wider sheet, the binding per atom of 12 clusters of four against free atoms moved by at most 0.09 eV (2%). Heaped less flat moved by at most 0.11 eV (10% of its mean size), but for one case whose new search missed the lowest heap, by 2.0 eV."], "members": [{"member": "2 atoms", "note": "A reacted structure lies 0.5 eV lower in PBEsol. Its own record lists doubts.", "PBEsol": 3.65, "r²SCAN+rVV10": 3.7, "RPBE": 2.75}, {"member": "3 atoms", "note": "A reacted structure lies 2.8 eV lower in PBEsol. Its own record lists doubts.", "PBEsol": 1.65, "r²SCAN+rVV10": 1.57, "RPBE": 1.05}, {"member": "4 atoms", "note": "A reacted structure lies 3.0 eV lower in PBEsol. Its own record lists doubts.", "PBEsol": 1.02, "r²SCAN+rVV10": 0.94, "RPBE": 0.71}, {"member": "5 atoms", "note": "Its flat form's atoms differ in height by 1.0 Å, so that form isn't a level layer. A reacted structure lies 4.5 eV lower in PBEsol. Its own record lists doubts.", "PBEsol": 0.51, "r²SCAN+rVV10": 0.83, "RPBE": 1.01}, {"member": "6 atoms", "note": "A reacted structure lies 6.5 eV lower in PBEsol. Its own record lists doubts.", "PBEsol": 0.97, "r²SCAN+rVV10": 0.89, "RPBE": 0.65}], "agreement": {"margin": 0.05, "all methods": {"on_each_member's_sign": {"agree": 5, "disagree": 0}, "on_each_pair's_order": {"agree": 6, "disagree": 2, "too_close_to_tell": 2}}, "r²SCAN+rVV10 against PBEsol": {"on_each_member's_sign": {"agree": 5, "disagree": 0}, "on_each_pair's_order": {"agree": 9, "disagree": 0, "too_close_to_tell": 1}, "mean_difference": 0.026, "mean_absolute_difference_as_percent_of_the_mean_size": 7.8, "mean_absolute_difference_in_changes_between_members_as_percent_of_their_mean_size": 13.4}, "RPBE against PBEsol": {"on_each_member's_sign": {"agree": 5, "disagree": 0}, "on_each_pair's_order": {"agree": 6, "disagree": 2, "too_close_to_tell": 2}, "mean_difference": -0.326, "mean_absolute_difference_as_percent_of_the_mean_size": 33.7, "mean_absolute_difference_in_changes_between_members_as_percent_of_their_mean_size": 44.4}}}, {"quantity": "binding of the last atom, against a lone adatom, in eV", "methods_and_checks": ["Slab DFT in our DFT code, on the lowest flat and heaped clusters that a search with learned potentials and DFT found. Each semilocal method relaxed those, and any hybrid's or VASP's values are single points. A positive binding is a gain. One that breaks or much stretches a bond of the slab counts as reacted, and is used only where no other was found, or where most clusters react. A cluster is heaped if an atom sits on top of others, or stands over 1.2 Å above one and clearly further from the slab, so an upright one counts. Any other is called flat, and can be tilted, puckered or even three-dimensional. Either may be a saddle. This method missed our own marks against measurements. In r²SCAN+rVV10, dimers' binding on metals had a median error of 47% (0.09 eV; always guessing the measured median gives 34%), too strong in 6 of 14, with the right sign in 10 of 11 changes over 0.1 eV. Lone atoms' binding, nearly all on metals, had a median error of 26% (0.53 eV; always guessing the measured median gives 15%), too strong in 21 of 26, with the right sign in 48 of 62 changes over 0.1 eV. Whether the flat cluster of six is the lower gave the observed wetting in 50 of 59 pairs, and wrongly said 'wets' in 9 and 'does not wet' in 0, while guessing that metals alone are wetted gets 50. No nitride, silica or passivated face was among these. The search can miss a form's lowest cluster, and the slab, its mesh or a sheet's cell can be too small. A search of twice the effort from another seed, on 25 random pairs whose surface mostly stays intact, ended over 0.1 eV lower for 8 of 129 structures and as much higher for 1 (by at most 1.2 eV, or 11% of that one's binding against free atoms). It found 6 forms that the first hadn't, and missed 3. With a denser mesh (and a metal one layer thicker) or a wider sheet, the binding per atom of 12 clusters of four against free atoms moved by at most 0.09 eV (2%). Heaped less flat moved by at most 0.11 eV (10% of its mean size), but for one case whose new search missed the lowest heap, by 2.0 eV."], "members": [{"member": "2 atoms", "note": "A reacted structure lies 0.5 eV lower in PBEsol. Its own record lists doubts.", "PBEsol": 1.1, "r²SCAN+rVV10": 0.64, "RPBE": 0.74}, {"member": "3 atoms", "note": "A reacted structure lies 2.8 eV lower in PBEsol. Its own record lists doubts.", "PBEsol": -0.39, "r²SCAN+rVV10": -0.77, "RPBE": -0.74}, {"member": "4 atoms", "note": "A reacted structure lies 3.0 eV lower in PBEsol. Its own record lists doubts.", "PBEsol": 0.38, "r²SCAN+rVV10": 0.02, "RPBE": 0.25}, {"member": "5 atoms", "note": "Its flat form's atoms differ in height by 1.0 Å, so that form isn't a level layer. A reacted structure lies 4.5 eV lower in PBEsol. Its own record lists doubts.", "PBEsol": -0.01, "r²SCAN+rVV10": 0.13, "RPBE": 0.44}, {"member": "6 atoms", "note": "A reacted structure lies 6.5 eV lower in PBEsol. Its own record lists doubts.", "PBEsol": 0.56, "r²SCAN+rVV10": -0.23, "RPBE": -0.32}], "agreement": {"margin": 0.05, "all methods": {"on_each_member's_sign": {"agree": 2, "disagree": 1, "too_close_to_tell": 2}, "on_each_pair's_order": {"agree": 7, "disagree": 3}}, "r²SCAN+rVV10 against PBEsol": {"on_each_member's_sign": {"agree": 2, "disagree": 1, "too_close_to_tell": 2}, "on_each_pair's_order": {"agree": 7, "disagree": 3}, "mean_difference": -0.37, "mean_absolute_difference_as_percent_of_the_mean_size": 87.3, "mean_absolute_difference_in_changes_between_members_as_percent_of_their_mean_size": 55.2}, "RPBE against PBEsol": {"on_each_member's_sign": {"agree": 3, "disagree": 1, "too_close_to_tell": 1}, "on_each_pair's_order": {"agree": 7, "disagree": 3}, "mean_difference": -0.254, "mean_absolute_difference_as_percent_of_the_mean_size": 88.9, "mean_absolute_difference_in_changes_between_members_as_percent_of_their_mean_size": 81.4}}}, {"quantity": "energy per atom over the bulk metal, in eV", "methods_and_checks": ["Slab DFT in our DFT code, on the lowest flat and heaped clusters that a search with learned potentials and DFT found. Each semilocal method relaxed those, and any hybrid's or VASP's values are single points. A positive binding is a gain. One that breaks or much stretches a bond of the slab counts as reacted, and is used only where no other was found, or where most clusters react. A cluster is heaped if an atom sits on top of others, or stands over 1.2 Å above one and clearly further from the slab, so an upright one counts. Any other is called flat, and can be tilted, puckered or even three-dimensional. Either may be a saddle. This method missed our own marks against measurements. In r²SCAN+rVV10, dimers' binding on metals had a median error of 47% (0.09 eV; always guessing the measured median gives 34%), too strong in 6 of 14, with the right sign in 10 of 11 changes over 0.1 eV. Lone atoms' binding, nearly all on metals, had a median error of 26% (0.53 eV; always guessing the measured median gives 15%), too strong in 21 of 26, with the right sign in 48 of 62 changes over 0.1 eV. Whether the flat cluster of six is the lower gave the observed wetting in 50 of 59 pairs, and wrongly said 'wets' in 9 and 'does not wet' in 0, while guessing that metals alone are wetted gets 50. No nitride, silica or passivated face was among these. The search can miss a form's lowest cluster, and the slab, its mesh or a sheet's cell can be too small. A search of twice the effort from another seed, on 25 random pairs whose surface mostly stays intact, ended over 0.1 eV lower for 8 of 129 structures and as much higher for 1 (by at most 1.2 eV, or 11% of that one's binding against free atoms). It found 6 forms that the first hadn't, and missed 3. With a denser mesh (and a metal one layer thicker) or a wider sheet, the binding per atom of 12 clusters of four against free atoms moved by at most 0.09 eV (2%). Heaped less flat moved by at most 0.11 eV (10% of its mean size), but for one case whose new search missed the lowest heap, by 2.0 eV."], "members": [{"member": "2 atoms", "note": "A reacted structure lies 0.5 eV lower in PBEsol. Its own record lists doubts.", "PBEsol": -1.3, "r²SCAN+rVV10": -1.53, "RPBE": -1.13}, {"member": "3 atoms", "note": "A reacted structure lies 2.8 eV lower in PBEsol. Its own record lists doubts.", "PBEsol": -0.98, "r²SCAN+rVV10": -1.17, "RPBE": -0.76}, {"member": "4 atoms", "note": "A reacted structure lies 3.0 eV lower in PBEsol. Its own record lists doubts.", "PBEsol": -1.02, "r²SCAN+rVV10": -1.18, "RPBE": -0.82}, {"member": "5 atoms", "note": "Its flat form's atoms differ in height by 1.0 Å, so that form isn't a level layer. A reacted structure lies 4.5 eV lower in PBEsol. Its own record lists doubts.", "PBEsol": -0.96, "r²SCAN+rVV10": -1.21, "RPBE": -0.89}, {"member": "6 atoms", "note": "A reacted structure lies 6.5 eV lower in PBEsol. Its own record lists doubts.", "PBEsol": -1.02, "r²SCAN+rVV10": -1.17, "RPBE": -0.82}], "agreement": {"margin": 0.04, "all methods": {"on_each_member's_sign": {"agree": 5, "disagree": 0}, "on_each_pair's_order": {"agree": 4, "disagree": 2, "too_close_to_tell": 4}}, "r²SCAN+rVV10 against PBEsol": {"on_each_member's_sign": {"agree": 5, "disagree": 0}, "on_each_pair's_order": {"agree": 4, "disagree": 0, "too_close_to_tell": 6}, "mean_difference": -0.196, "mean_absolute_difference_as_percent_of_the_mean_size": 18.6, "mean_absolute_difference_in_changes_between_members_as_percent_of_their_mean_size": 37.5}, "RPBE against PBEsol": {"on_each_member's_sign": {"agree": 5, "disagree": 0}, "on_each_pair's_order": {"agree": 4, "disagree": 2, "too_close_to_tell": 4}, "mean_difference": 0.172, "mean_absolute_difference_as_percent_of_the_mean_size": 16.3, "mean_absolute_difference_in_changes_between_members_as_percent_of_their_mean_size": 45.8}}}]}